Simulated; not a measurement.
{"formula": "SrTiNi2", "space_group": "P4/mmm", "property": "Bader charges", "method": {"name": "r²SCAN, with Bader's analysis of the density", "program": "our DFT code", "known_error": "In our tests on over 100 crystals, our DFT code's and VASP's mean charges of an element differed by 0.01 e in the median, and by about 0.3 e at most, in perchlorates, where our DFT code's match a calculation with all the electrons."}, "notes": ["A Bader charge is not an oxidation state: in a salt it's usually smaller, and in an alloy it also counts how the atoms share the space.", "Our own script averages the atoms' charges, and gives any maximum of the density on a bond between two like atoms of a non-metal or metalloid to those atoms.", "Electrons between the atoms, as in an electride, count as an atom's unless the density has a maximum there."], "structure": {"cell": {"a": 3.15, "c": 7.092}, "sites": [["Sr", "1a", 0, 0, 0], ["Ti", "1b", 0, 0, 0.5], ["Ni", "2h", 0.5, 0.5, 0.3253]], "relaxed_in": "r²SCAN", "starting_structure": "a guess, made by putting other elements into a structure that a learned potential had relaxed, and scaling its cell"}, "values": {"mean_charges_e": {"Sr": 1.13, "Ti": 1.34, "Ni": -1.23}, "mean_basin_volumes_Å3": {"Sr": 18.4, "Ti": 10.6, "Ni": 20.6}}, "ground_state": {"method": "r²SCAN", "program": "our DFT code", "energy_above_hull_meV_per_atom": 276, "magnetic_order": "none"}, "run_times": {"this_property": ["Our DFT code, r²SCAN single point with Bader charges (4 atoms, 2,904 k-points): 26 s on 4 vCPUs (AMD EPYC)."]}}